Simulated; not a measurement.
{"formula": "GeTaF7", "space_group": "P2_1/m", "property": "orbital make-up of the electronic states", "method": {"name": "r²SCAN+rVV10, with Löwdin's projections of the states", "program": "our DFT code", "known_error": "In our tests on 61 crystals, our DFT code and VASP agreed within 0.05 eV on a centre and 1 point on a share nine times in ten, but another choice of orbitals often changes a share by 10 to 60% of itself, and typically moves a centre by 0.1 eV, or by 0.3 for an early metal's d and 0.7 for a metal's p."}, "notes": ["Our DFT code projects the states on free atoms' orbitals, made orthogonal by Löwdin's method, and our own script averages over energy, so counts and shares are approximate.", "A shell's centre is the mean energy of the middle 80% of its filled states, over all its element's atoms, and its marks are the means around their 10% and 90% points. Its count includes its share of the bonds, so a formally empty shell has one too.", "What a shell has below the lowest energy that is counted, as in the 2s bands of N, O and F, is left out, so its count can be short.", "Energies are from the valence-band top, and states are counted down to −12 eV, or −17 for Ge 4s. A shell may have gaps between its marks, so its centre is a mean and needn't be a level. Weight in a distant band can pull a mark far out, and the centre too.", "The shares of the highest filled and the lowest empty state are means over any states that are degenerate with them. Those within 0.3 eV can differ, since a flatter band nearby can outweigh that state.", "The rest of the states lies in shells that aren't named, such as most elements' outer s, or in no orbital, as between the atoms. Most metals' empty p shells aren't projected on, so their neighbours' counts and shares take in part of that weight.", "These states are calculated without spin–orbit coupling, which would split Ta 5d.", "The remaining notes are on the crystal's structure and ground state.", "The gap of a halide in r²SCAN+rVV10 is typically 25 to 35% too narrow, by our tests."], "structure": {"cell": {"a": 4.964, "b": 7.149, "c": 6.554, "beta": 92.58}, "sites": [["Ge", "2e", 0.1206, 0.25, 0.1687], ["Ta", "2e", 0.5538, 0.25, 0.6975], ["F", "2e", 0.3775, 0.25, 0.3977], ["F", "2e", 0.4289, 0.25, 1.0021], ["F", "2e", 0.8414, 0.25, 0.5228], ["F", "4f", 0.2088, 0.5635, 0.1592], ["F", "4f", 0.3137, 0.0485, 0.6944]], "relaxed_in": "r²SCAN+rVV10", "starting_structure": "a guess, made by putting other elements into another crystal's structure, and relaxing or resizing it with learned potentials"}, "values": {"filled_shells": {"Ge 4s": {"electrons_per_atom": 1.8, "centre_eV": -3.1, "lower_mark_eV": -7.7, "upper_mark_eV": -0.1}, "Ge 4p": {"electrons_per_atom": 0.8, "centre_eV": -3.52, "lower_mark_eV": -5.6, "upper_mark_eV": -0.2}, "Ta 5d": {"electrons_per_atom": 2.0, "centre_eV": -4.92, "lower_mark_eV": -5.7, "upper_mark_eV": -3.3}, "F 2p": {"electrons_per_atom": 5.5, "centre_eV": -3.33, "lower_mark_eV": -5.5, "upper_mark_eV": -1.9}}, "shares_within_0.3_eV_of_the_valence_band_top_percent": {"Ge 4s": 46, "F 2p": 39, "Ge 4p": 11, "Ta 5d": 2, "the rest": 2}, "shares_within_0.3_eV_of_the_conduction_band_bottom_percent": {"Ta 5d": 71, "F 2p": 19, "Ge 4p": 5, "the rest": 6}, "shares_of_the_highest_filled_state_percent": {"Ge 4s": 47, "F 2p": 40, "Ge 4p": 11, "Ta 5d": 1, "the rest": 1}, "shares_of_the_lowest_empty_state_percent": {"Ta 5d": 66, "Ge 4p": 15, "F 2p": 14, "the rest": 5}}, "ground_state": {"method": "r²SCAN+rVV10", "program": "our DFT code", "energy_above_hull_meV_per_atom": 5, "magnetic_order": "none"}, "run_times": {"this_property": ["Our DFT code, r²SCAN+rVV10 single point with density of states (18 atoms, 80 k-points, 792-point k-mesh for the density of states): 30 s on 16 vCPUs (AMD EPYC)."]}}